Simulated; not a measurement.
{"series": "Al clusters on hydroxylated monoclinic HfO₂(-111), with 2.3 terminal OH and 2.3 bridging OH per nm²", "what_changes": "the number of atoms", "about": "These values are gathered from the members' own records, and the series may have further members that aren't given here. A pair of members is compared in the methods that have both. The methods disagree on it if two put it in opposite orders, each by more than any stated margin, and it's otherwise too close to tell if one is within that margin. Signs are counted likewise. A percentage is null where the mean size is within the margin. Agreement between methods doesn't show that they're right.", "quantities": [{"quantity": "binding of the last atom, against a lone adatom, in eV", "methods_and_checks": ["Slab DFT in our DFT code, on the lowest flat and heaped clusters that a search with learned potentials and DFT found. Each semilocal method relaxed those, and any hybrid's or VASP's values are single points. A positive binding is a gain. One that breaks or much stretches a bond of the slab counts as reacted, and is used only where no other was found, or where most clusters react. A cluster is heaped if an atom sits on top of others, or stands over 1.2 Å above one and clearly further from the slab, so an upright one counts. Any other is called flat, and can be tilted, puckered or even three-dimensional. Either may be a saddle. This method missed our own marks against measurements. In r²SCAN+rVV10, dimers' binding on metals had a median error of 47% (0.09 eV; always guessing the measured median gives 34%), too strong in 6 of 14, with the right sign in 10 of 11 changes over 0.1 eV. Lone atoms' binding, nearly all on metals, had a median error of 26% (0.53 eV; always guessing the measured median gives 15%), too strong in 21 of 26, with the right sign in 48 of 62 changes over 0.1 eV. Whether the flat cluster of six is the lower gave the observed wetting in 50 of 59 pairs, and wrongly said 'wets' in 9 and 'does not wet' in 0, while guessing that metals alone are wetted gets 50. No nitride, silica or passivated face was among these. The search can miss a form's lowest cluster, and the slab, its mesh or a sheet's cell can be too small. A search of twice the effort from another seed, on 25 random pairs whose surface mostly stays intact, ended over 0.1 eV lower for 8 of 129 structures and as much higher for 1 (by at most 1.2 eV, or 11% of that one's binding against free atoms). It found 6 forms that the first hadn't, and missed 3. With a denser mesh (and a metal one layer thicker) or a wider sheet, the binding per atom of 12 clusters of four against free atoms moved by at most 0.09 eV (2%). Heaped less flat moved by at most 0.11 eV (10% of its mean size), but for one case whose new search missed the lowest heap, by 2.0 eV."], "members": [{"member": "2 atoms", "note": "Its own record lists doubts.", "r²SCAN+rVV10": -0.15, "PBEsol": 0.16, "rev-vdW-DF2": -0.04, "HSE06+D3(BJ)": -0.03}, {"member": "3 atoms", "note": "A reacted structure lies 1.7 eV lower in r²SCAN+rVV10. Its own record lists doubts.", "r²SCAN+rVV10": 0.61, "PBEsol": 0.63, "rev-vdW-DF2": 0.55}, {"member": "4 atoms", "note": "Its flat form's atoms differ in height by 1.2 Å, so that form isn't a level layer. Its own record lists doubts.", "r²SCAN+rVV10": 0.71, "PBEsol": 0.91, "rev-vdW-DF2": 0.71}, {"member": "5 atoms", "note": "Its own record lists doubts.", "r²SCAN+rVV10": 0.58, "PBEsol": 0.63, "rev-vdW-DF2": 0.52}, {"member": "6 atoms", "note": "Its flat form's atoms differ in height by 0.9 Å, so that form isn't a level layer. A reacted structure lies 0.8 eV lower in r²SCAN+rVV10. Its own record lists doubts.", "r²SCAN+rVV10": 0.66, "PBEsol": 0.97, "rev-vdW-DF2": 0.67}], "agreement": {"margin": 0.05, "all methods": {"on_each_member's_sign": {"agree": 4, "disagree": 1}, "on_each_pair's_order": {"agree": 7, "disagree": 0, "too_close_to_tell": 3}}, "PBEsol against r²SCAN+rVV10": {"on_each_member's_sign": {"agree": 4, "disagree": 1}, "on_each_pair's_order": {"agree": 7, "disagree": 0, "too_close_to_tell": 3}, "mean_difference": 0.178, "mean_absolute_difference_as_percent_of_the_mean_size": 32.8, "mean_absolute_difference_in_changes_between_members_as_percent_of_their_mean_size": 46.7}, "rev-vdW-DF2 against r²SCAN+rVV10": {"on_each_member's_sign": {"agree": 4, "disagree": 0, "too_close_to_tell": 1}, "on_each_pair's_order": {"agree": 7, "disagree": 0, "too_close_to_tell": 3}, "mean_difference": 0.0, "mean_absolute_difference_as_percent_of_the_mean_size": 8.9, "mean_absolute_difference_in_changes_between_members_as_percent_of_their_mean_size": 22.8}}}, {"quantity": "energy per atom over the bulk metal, in eV", "methods_and_checks": ["Slab DFT in our DFT code, on the lowest flat and heaped clusters that a search with learned potentials and DFT found. Each semilocal method relaxed those, and any hybrid's or VASP's values are single points. A positive binding is a gain. One that breaks or much stretches a bond of the slab counts as reacted, and is used only where no other was found, or where most clusters react. A cluster is heaped if an atom sits on top of others, or stands over 1.2 Å above one and clearly further from the slab, so an upright one counts. Any other is called flat, and can be tilted, puckered or even three-dimensional. Either may be a saddle. This method missed our own marks against measurements. In r²SCAN+rVV10, dimers' binding on metals had a median error of 47% (0.09 eV; always guessing the measured median gives 34%), too strong in 6 of 14, with the right sign in 10 of 11 changes over 0.1 eV. Lone atoms' binding, nearly all on metals, had a median error of 26% (0.53 eV; always guessing the measured median gives 15%), too strong in 21 of 26, with the right sign in 48 of 62 changes over 0.1 eV. Whether the flat cluster of six is the lower gave the observed wetting in 50 of 59 pairs, and wrongly said 'wets' in 9 and 'does not wet' in 0, while guessing that metals alone are wetted gets 50. No nitride, silica or passivated face was among these. The search can miss a form's lowest cluster, and the slab, its mesh or a sheet's cell can be too small. A search of twice the effort from another seed, on 25 random pairs whose surface mostly stays intact, ended over 0.1 eV lower for 8 of 129 structures and as much higher for 1 (by at most 1.2 eV, or 11% of that one's binding against free atoms). It found 6 forms that the first hadn't, and missed 3. With a denser mesh (and a metal one layer thicker) or a wider sheet, the binding per atom of 12 clusters of four against free atoms moved by at most 0.09 eV (2%). Heaped less flat moved by at most 0.11 eV (10% of its mean size), but for one case whose new search missed the lowest heap, by 2.0 eV."], "members": [{"member": "2 atoms", "note": "Its own record lists doubts.", "r²SCAN+rVV10": 1.37, "PBEsol": 1.42, "rev-vdW-DF2": 1.23}, {"member": "3 atoms", "note": "A reacted structure lies 1.7 eV lower in r²SCAN+rVV10. Its own record lists doubts.", "r²SCAN+rVV10": 1.14, "PBEsol": 1.24, "rev-vdW-DF2": 1.04}, {"member": "4 atoms", "note": "Its flat form's atoms differ in height by 1.2 Å, so that form isn't a level layer. Its own record lists doubts.", "r²SCAN+rVV10": 1.0, "PBEsol": 1.08, "rev-vdW-DF2": 0.9}, {"member": "5 atoms", "note": "Its own record lists doubts.", "r²SCAN+rVV10": 0.95, "PBEsol": 1.04, "rev-vdW-DF2": 0.86}, {"member": "6 atoms", "note": "Its flat form's atoms differ in height by 0.9 Å, so that form isn't a level layer. A reacted structure lies 0.8 eV lower in r²SCAN+rVV10. Its own record lists doubts.", "r²SCAN+rVV10": 0.9, "PBEsol": 0.95, "rev-vdW-DF2": 0.81}], "agreement": {"margin": 0.04, "all methods": {"on_each_member's_sign": {"agree": 5, "disagree": 0}, "on_each_pair's_order": {"agree": 9, "disagree": 0, "too_close_to_tell": 1}}, "PBEsol against r²SCAN+rVV10": {"on_each_member's_sign": {"agree": 5, "disagree": 0}, "on_each_pair's_order": {"agree": 9, "disagree": 0, "too_close_to_tell": 1}, "mean_difference": 0.074, "mean_absolute_difference_as_percent_of_the_mean_size": 6.9, "mean_absolute_difference_in_changes_between_members_as_percent_of_their_mean_size": 12.4}, "rev-vdW-DF2 against r²SCAN+rVV10": {"on_each_member's_sign": {"agree": 5, "disagree": 0}, "on_each_pair's_order": {"agree": 9, "disagree": 0, "too_close_to_tell": 1}, "mean_difference": -0.104, "mean_absolute_difference_as_percent_of_the_mean_size": 9.7, "mean_absolute_difference_in_changes_between_members_as_percent_of_their_mean_size": 9.7}}}, {"quantity": "heaped less flat, for the whole cluster (positive if flat is lower), in eV", "methods_and_checks": ["Slab DFT in our DFT code, on the lowest flat and heaped clusters that a search with learned potentials and DFT found. Each semilocal method relaxed those, and any hybrid's or VASP's values are single points. A positive binding is a gain. One that breaks or much stretches a bond of the slab counts as reacted, and is used only where no other was found, or where most clusters react. A cluster is heaped if an atom sits on top of others, or stands over 1.2 Å above one and clearly further from the slab, so an upright one counts. Any other is called flat, and can be tilted, puckered or even three-dimensional. Either may be a saddle. This method missed our own marks against measurements. In r²SCAN+rVV10, dimers' binding on metals had a median error of 47% (0.09 eV; always guessing the measured median gives 34%), too strong in 6 of 14, with the right sign in 10 of 11 changes over 0.1 eV. Lone atoms' binding, nearly all on metals, had a median error of 26% (0.53 eV; always guessing the measured median gives 15%), too strong in 21 of 26, with the right sign in 48 of 62 changes over 0.1 eV. Whether the flat cluster of six is the lower gave the observed wetting in 50 of 59 pairs, and wrongly said 'wets' in 9 and 'does not wet' in 0, while guessing that metals alone are wetted gets 50. No nitride, silica or passivated face was among these. The search can miss a form's lowest cluster, and the slab, its mesh or a sheet's cell can be too small. A search of twice the effort from another seed, on 25 random pairs whose surface mostly stays intact, ended over 0.1 eV lower for 8 of 129 structures and as much higher for 1 (by at most 1.2 eV, or 11% of that one's binding against free atoms). It found 6 forms that the first hadn't, and missed 3. With a denser mesh (and a metal one layer thicker) or a wider sheet, the binding per atom of 12 clusters of four against free atoms moved by at most 0.09 eV (2%). Heaped less flat moved by at most 0.11 eV (10% of its mean size), but for one case whose new search missed the lowest heap, by 2.0 eV."], "members": [{"member": "3 atoms", "note": "A reacted structure lies 1.7 eV lower in r²SCAN+rVV10. Its own record lists doubts.", "r²SCAN+rVV10": 0.18, "PBEsol": 0.08, "rev-vdW-DF2": 0.13}, {"member": "4 atoms", "note": "Its flat form's atoms differ in height by 1.2 Å, so that form isn't a level layer. Its own record lists doubts.", "r²SCAN+rVV10": -0.05, "PBEsol": -0.03, "rev-vdW-DF2": -0.08, "HSE06+D3(BJ)": -0.08}, {"member": "5 atoms", "note": "Its own record lists doubts.", "r²SCAN+rVV10": -1.04, "PBEsol": -0.88, "rev-vdW-DF2": -0.84}, {"member": "6 atoms", "note": "Its flat form's atoms differ in height by 0.9 Å, so that form isn't a level layer. A reacted structure lies 0.8 eV lower in r²SCAN+rVV10. Its own record lists doubts.", "r²SCAN+rVV10": -0.65, "PBEsol": -0.39, "rev-vdW-DF2": -0.48, "HSE06+D3(BJ)": -0.61}], "agreement": {"margin": 0.05, "all methods": {"on_each_member's_sign": {"agree": 3, "disagree": 0, "too_close_to_tell": 1}, "on_each_pair's_order": {"agree": 6, "disagree": 0}}, "PBEsol against r²SCAN+rVV10": {"on_each_member's_sign": {"agree": 3, "disagree": 0, "too_close_to_tell": 1}, "on_each_pair's_order": {"agree": 6, "disagree": 0}, "mean_difference": 0.085, "mean_absolute_difference_as_percent_of_the_mean_size": 28.1, "mean_absolute_difference_in_changes_between_members_as_percent_of_their_mean_size": 28.6}, "rev-vdW-DF2 against r²SCAN+rVV10": {"on_each_member's_sign": {"agree": 3, "disagree": 0, "too_close_to_tell": 1}, "on_each_pair's_order": {"agree": 6, "disagree": 0}, "mean_difference": 0.0725, "mean_absolute_difference_as_percent_of_the_mean_size": 23.4, "mean_absolute_difference_in_changes_between_members_as_percent_of_their_mean_size": 22.3}, "HSE06+D3(BJ) against r²SCAN+rVV10": {"on_each_member's_sign": {"agree": 1, "disagree": 0, "too_close_to_tell": 1}, "on_each_pair's_order": {"agree": 1, "disagree": 0}, "mean_difference": 0.005, "mean_absolute_difference_as_percent_of_the_mean_size": 10.0, "mean_absolute_difference_in_changes_between_members_as_percent_of_their_mean_size": 11.7}}}]}